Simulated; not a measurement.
{"formula": "Sc5As4S", "space_group": "I4/m", "property": "Bader charges", "method": {"name": "r²SCAN, with Bader's analysis of the density", "program": "our DFT code", "known_error": "In our tests on over 100 crystals, our DFT code's and VASP's mean charges of an element differed by 0.01 e in the median, and by about 0.3 e at most, in perchlorates, where our DFT code's match a calculation with all the electrons."}, "notes": ["A Bader charge is not an oxidation state: in a salt it's usually smaller, and in an alloy it also counts how the atoms share the space.", "Our own script averages the atoms' charges, and gives any maximum of the density on a bond between two like atoms of a non-metal or metalloid to those atoms.", "Electrons between the atoms, as in an electride, count as an atom's unless the density has a maximum there."], "structure": {"cell": {"a": 8.578, "c": 5.427}, "sites": [["Sc", "2a", 0, 0, 0], ["Sc", "8h", 0.2005, 0.3994, 0], ["As", "8h", 0.0994, 0.7008, 0], ["S", "2b", 0, 0, 0.5]], "relaxed_in": "r²SCAN", "starting_structure": "a guess, made by putting other elements into another crystal's structure, and relaxing or resizing it with learned potentials"}, "values": {"mean_charges_e": {"Sc": 1.68, "As": -1.73, "S": -1.49}, "mean_basin_volumes_Å3": {"Sc": 11.0, "As": 29.6, "S": 26.4}}, "ground_state": {"method": "r²SCAN", "program": "our DFT code", "energy_above_hull_meV_per_atom": 0, "magnetic_order": "none"}, "notes_on_the_results": {"notes": ["The remaining notes are on the crystal's structure and ground state.", "An estimate puts this formula's other structure higher. It rests on a stored DFT result in ABINIT's r²SCAN, shifted by a fit to the scale of our DFT code's r²SCAN. Only the shift depends on a structure that a learned potential relaxed."]}, "run_times": {"this_property": ["Our DFT code, r²SCAN single point with Bader charges (10 atoms, 500 k-points): 18 s on 4 vCPUs (AMD EPYC)."]}}